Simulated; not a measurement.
{"series": "The 180° wall on (100), with the tetragonal pattern kept and the polar layers in register, moving so that each oxygen stays within its own tetrahedron of cations, in bulk ZrO₂ that is strained across its polar axis", "what_changes": "the biaxial strain", "about": "These values are gathered from the members' own records, and the series may have further members that aren't given here. A pair of members is compared in the methods that have both. The methods disagree on it if two put it in opposite orders, each by more than any stated margin, and it's otherwise too close to tell if one is within that margin. Signs are counted likewise. A percentage is null where the mean size is within the margin. Agreement between methods doesn't show that they're right.", "quantities": [{"quantity": "the wall's energy, in mJ/m²", "methods_and_checks": ["Plane-wave PAW DFT at 0 K in the DFT code. r²SCAN+rVV10, r²SCAN and PBEsol each have their own structures, and the LDA and HSE06 are single points on the first's, scaled to their own lattices. No directly measured wall energy was found to check these against."], "members": [{"member": "−3%", "r²SCAN+rVV10": 269.7, "r²SCAN": 251.2, "PBEsol": 235.1, "LDA": 233.7, "HSE06": 228.0}, {"member": "−2%", "r²SCAN+rVV10": 251.7, "r²SCAN": 230.9, "PBEsol": 219.0, "LDA": 225.0, "HSE06": 207.8}, {"member": "−1%", "r²SCAN+rVV10": 233.8, "r²SCAN": 210.9, "PBEsol": 203.9, "LDA": 217.0, "HSE06": 188.7}, {"member": "0%", "r²SCAN+rVV10": 214.8, "r²SCAN": 189.6, "PBEsol": 188.4, "LDA": 209.1, "HSE06": 168.3}, {"member": "+1%", "r²SCAN+rVV10": 192.7, "r²SCAN": 165.6, "PBEsol": 170.7, "LDA": 199.3, "HSE06": 145.3}, {"member": "+2%", "note": "So this form may be only metastable.", "r²SCAN+rVV10": 166.1, "r²SCAN": 138.2, "PBEsol": 149.2, "LDA": 185.6, "HSE06": 120.1}], "agreement": {"margin": 2.0, "all methods": {"on_each_member's_sign": {"agree": 6, "disagree": 0}, "on_each_pair's_order": {"agree": 15, "disagree": 0}}, "r²SCAN against r²SCAN+rVV10": {"on_each_member's_sign": {"agree": 6, "disagree": 0}, "on_each_pair's_order": {"agree": 15, "disagree": 0}, "mean_difference": -23.7, "mean_absolute_difference_as_percent_of_the_mean_size": 10.7, "mean_absolute_difference_in_changes_between_members_as_percent_of_their_mean_size": 9.6}, "PBEsol against r²SCAN+rVV10": {"on_each_member's_sign": {"agree": 6, "disagree": 0}, "on_each_pair's_order": {"agree": 15, "disagree": 0}, "mean_difference": -27.1, "mean_absolute_difference_as_percent_of_the_mean_size": 12.2, "mean_absolute_difference_in_changes_between_members_as_percent_of_their_mean_size": 17.4}, "LDA against r²SCAN+rVV10": {"on_each_member's_sign": {"agree": 6, "disagree": 0}, "on_each_pair's_order": {"agree": 15, "disagree": 0}, "mean_difference": -9.85, "mean_absolute_difference_as_percent_of_the_mean_size": 8.4, "mean_absolute_difference_in_changes_between_members_as_percent_of_their_mean_size": 54.4}, "HSE06 against r²SCAN+rVV10": {"on_each_member's_sign": {"agree": 6, "disagree": 0}, "on_each_pair's_order": {"agree": 15, "disagree": 0}, "mean_difference": -45.1, "mean_absolute_difference_as_percent_of_the_mean_size": 20.4, "mean_absolute_difference_in_changes_between_members_as_percent_of_their_mean_size": 5.2}}}, {"quantity": "the barrier to one step of the whole wall, in mJ/m²", "methods_and_checks": ["Plane-wave PAW DFT at 0 K in the DFT code. r²SCAN+rVV10, r²SCAN and PBEsol each have their own structures, and the LDA and HSE06 are single points on the first's, scaled to their own lattices. These barriers are for a periodic cell, and none has been checked against a measurement. In AlN eight defects' effects on one changed by 100% of their mean size, on average, in a cell of twice the area."], "members": [{"member": "−3%", "r²SCAN+rVV10": 41.8, "r²SCAN": 43.1, "PBEsol": 49.7, "LDA": 44.8, "HSE06": 43.6}, {"member": "−2%", "r²SCAN+rVV10": 46.4, "r²SCAN": 50.7, "PBEsol": 57.0, "LDA": 48.8, "HSE06": 52.6}, {"member": "−1%", "r²SCAN+rVV10": 54.3, "r²SCAN": 59.4, "PBEsol": 66.6, "LDA": 58.2, "HSE06": 63.7}, {"member": "0%", "r²SCAN+rVV10": 63.5, "r²SCAN": 66.8, "PBEsol": 74.4, "LDA": 71.2, "HSE06": 73.2}, {"member": "+1%", "r²SCAN+rVV10": 70.9, "r²SCAN": 73.7, "PBEsol": 84.0, "LDA": 85.2, "HSE06": 80.0}, {"member": "+2%", "note": "So this form may be only metastable.", "r²SCAN+rVV10": 74.2, "r²SCAN": 73.7, "PBEsol": 87.1, "LDA": 97.9, "HSE06": 80.2}], "agreement": {"margin": 2.0, "all methods": {"on_each_member's_sign": {"agree": 6, "disagree": 0}, "on_each_pair's_order": {"agree": 14, "disagree": 0, "too_close_to_tell": 1}}, "r²SCAN against r²SCAN+rVV10": {"on_each_member's_sign": {"agree": 6, "disagree": 0}, "on_each_pair's_order": {"agree": 14, "disagree": 0, "too_close_to_tell": 1}, "mean_difference": 2.72, "mean_absolute_difference_as_percent_of_the_mean_size": 4.9, "mean_absolute_difference_in_changes_between_members_as_percent_of_their_mean_size": 15.3}, "PBEsol against r²SCAN+rVV10": {"on_each_member's_sign": {"agree": 6, "disagree": 0}, "on_each_pair's_order": {"agree": 15, "disagree": 0}, "mean_difference": 11.3, "mean_absolute_difference_as_percent_of_the_mean_size": 19.3, "mean_absolute_difference_in_changes_between_members_as_percent_of_their_mean_size": 14.0}, "LDA against r²SCAN+rVV10": {"on_each_member's_sign": {"agree": 6, "disagree": 0}, "on_each_pair's_order": {"agree": 15, "disagree": 0}, "mean_difference": 9.17, "mean_absolute_difference_as_percent_of_the_mean_size": 15.7, "mean_absolute_difference_in_changes_between_members_as_percent_of_their_mean_size": 58.9}, "HSE06 against r²SCAN+rVV10": {"on_each_member's_sign": {"agree": 6, "disagree": 0}, "on_each_pair's_order": {"agree": 14, "disagree": 0, "too_close_to_tell": 1}, "mean_difference": 7.03, "mean_absolute_difference_as_percent_of_the_mean_size": 12.0, "mean_absolute_difference_in_changes_between_members_as_percent_of_their_mean_size": 21.5}}}]}